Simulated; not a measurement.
{"property": "segregation of a dopant, solute or vacancy to a planar fault", "host": "Al3Sc", "host_structure": "L1₂", "fault": "antiphase boundary on (1 1 1), with a shift of 1/2[1 -1 0]", "guest": "a vacancy of Sc", "series": ["Guests on sites of Sc at the antiphase boundary on (1 1 1), with a shift of 1/2[1 -1 0] in L1₂ Al3Sc"], "definition": "A segregation energy is that of the cell with the guest at a site, less that with it at the reference, 10.6 Å from the fault's middle. A negative one means that the fault binds the guest.", "method": "r²SCAN in VASP 6.6.1, with plane waves and PAW, in a fixed periodic cell of 120 sites, in which the faults lie 24 Å apart and the guest 10.0 Å from its images. The learned potential PET-MAD, which knows no charge, relaxed 15 starts, with the guest or its neighbours pushed off each site. r²SCAN relaxed every atom, from each ideal site, with no shake to break a start's symmetry. It took the PAW files Sc_sv and Al, and our own optimiser moved the atoms. Any Bader charges are critic2's, on VASP's grid, and any moments are within the PAW spheres. The plane waves had a cutoff of 350 eV, with Gaussian smearing of 0.2 eV, and energies are taken to zero width. It was relaxed on 3×3×1 k-points, and its energy is on 7×7×2. Each final structure was run with and without spin, on the coarser mesh, and the lower state kept. PBEsol and RPBE repeated the main sites as single points on r²SCAN's structures, at 350 and 350 eV. The structures were scaled by 0.997 for PBEsol and 1.012 for RPBE, which brings the pure host to that functional's own volume. There is no spin–orbit coupling, and no vibration or temperature. Neighbours are listed out to 3.52 Å, or to 1.22 times the nearest one's distance if that is more. The clean fault's and the perfect crystal's values are from smaller cells, with their own meshes and cutoffs.", "known_errors": "These segregation energies haven't been checked against measurements. Wider or longer cells, or denser k-meshes, moved the energies of ten substitutional solutes in nonmagnetic elemental metals by 0.005 eV (5%) on average, and at most by 0.02. Larger cells weren't tried in compounds. A search with three times the starts and no symmetry changed one of 13 cases drawn at random, none of them an interstitial, by over 0.01 eV. That was Ni in TiN, by 0.06, which can leave its site in several directions. A metal's expansion is an estimate, corrected by the finer mesh's stress and a guessed stiffness, and can differ by 0.05 Å from its relaxed structure's. Any checks and tests that are quoted were made in another program, our DFT code, on like cells. On six nonmagnetic solutes in metals, the two programs' segregation energies differed on average by 0.005 eV (6%) in r²SCAN, and 0.006 (9%) in PBEsol and RPBE.", "segregation_energy_on_the_site_nearest_the_fault's_middle_eV": {"r2SCAN": 0.003, "PBEsol": 0.028, "RPBE": 0.072}, "agreement": "A method is within 0.01 of zero, so the sign is unsure. They span 0.069, or 201% of their mean size.", "sites": [{"height_ang": -1.25, "segregation_energy_eV": {"r2SCAN": 0.003, "PBEsol": 0.028, "RPBE": 0.072}, "r2SCAN": {"without_the_guest": {"neighbours_ang": "1 Al at 2.818, 2 Al at 2.831, 4 Al at 2.893, 2 Al at 2.900, 2 Al at 3.034, 1 Sc at 3.127"}, "neighbours_ang": "1 Al at 2.648, 2 Al at 2.729, 2 Al at 2.769, 2 Al at 2.855, 2 Al at 2.868, 1 Sc at 3.015, 2 Al at 3.065", "segregation_on_the_coarser_mesh_eV": -0.012}}, {"height_ang": -3.52, "segregation_energy_eV": {"r2SCAN": 0.047, "PBEsol": 0.024, "RPBE": 0.042}, "r2SCAN": {"without_the_guest": {"neighbours_ang": "6 Al at 2.889, 3 Al at 2.907, 1 Al at 2.929, 2 Al at 2.984"}, "neighbours_ang": "2 Al at 2.806, 1 Al at 2.813, 5 Al at 2.821, 2 Al at 2.833, 2 Al at 2.926", "segregation_on_the_coarser_mesh_eV": 0.05}}, {"height_ang": -5.89, "segregation_energy_eV": {"r2SCAN": 0.094}, "r2SCAN": {"without_the_guest": {"neighbours_ang": "1 Al at 2.879, 8 Al at 2.889, 3 Al at 2.902"}, "neighbours_ang": "1 Al at 2.785, 2 Al at 2.799, 4 Al at 2.814, 3 Al at 2.821, 2 Al at 2.826", "segregation_on_the_coarser_mesh_eV": 0.103}}, {"height_ang": -8.27, "segregation_energy_eV": {"r2SCAN": -0.016}, "r2SCAN": {"without_the_guest": {"neighbours_ang": "3 Al at 2.883, 6 Al at 2.889, 3 Al at 2.899"}, "neighbours_ang": "3 Al at 2.801, 4 Al at 2.816, 2 Al at 2.823, 3 Al at 2.830", "segregation_on_the_coarser_mesh_eV": -0.003}}, {"height_ang": -10.63, "role": "the reference", "stands_at_eV": 0.0, "r2SCAN": {"without_the_guest": {"neighbours_ang": "10 Al at 2.890, 2 Al at 2.895"}, "neighbours_ang": "3 Al at 2.813, 9 Al at 2.818"}}], "relaxation_volume_at_the_reference_from_the_cell's_pressure_r2SCAN_ang3": -6.4, "clean_fault_r2SCAN": {"energy_mJ_per_m2": 604, "expansion_along_the_normal_ang": 0.19, "volume_for_each_site_ang3": 17.21}, "perfect_crystal_r2SCAN": {"space_group": "Pm-3m (221)", "unstrained_cell_to_which_the_indices_refer": {"a_ang": 4.086, "b_ang": 4.086, "c_ang": 4.086, "alpha": 90.0, "beta": 90.0, "gamma": 90.0}, "bulk_modulus_at_fixed_shape_and_sites_GPa": 94}, "structures_r2SCAN": {"about": "The atoms are those nearest the guest, in Å from it, with z along the fault's normal.", "cell_ang": [[8.668, -5.004, 0.0], [0.0, 10.009, 0.0], [-1.323, -0.764, 23.809]], "at_a_height_of_-1.25_ang": ["Al 1.383 0.799 -2.112", "Al -0.032 -1.640 -2.180", "Al -1.437 0.793 -2.180", "Al 1.385 -2.392 0.167", "Al -1.379 2.396 0.167", "Al -1.437 -2.462 0.161", "Al -2.851 -0.013 0.161", "Al 2.862 0.005 0.191", "Al 1.435 2.476 0.191", "Sc -1.305 -0.753 2.612", "Al 1.555 -0.785 2.522", "Al 0.097 1.740 2.522", "Sc 2.884 -1.697 -2.251", "Sc -0.028 3.347 -2.251", "Sc -2.943 -1.699 -2.266", "Al 0.111 -3.276 2.515", "Al -2.782 1.734 2.515", "Al 2.971 1.715 2.512", "Al 1.415 -0.849 -4.601", "Al -0.028 1.650 -4.601", "Al -1.461 -0.843 -4.602", "Al 4.286 0.809 -2.249", "Al 2.843 3.308 -2.249", "Al -2.901 3.298 -2.254", "Al 1.405 -4.161 -2.254", "Al -2.788 -3.272 2.477", "Al -4.228 -0.778 2.477", "Al 0.006 -5.002 0.196", "Al -4.329 2.506 0.196", "Al -4.341 -2.506 0.154"], "at_the_reference": ["Al 1.405 0.811 -2.296", "Al -0.002 -1.628 -2.295", "Al -1.411 0.812 -2.295", "Al 1.404 -0.813 2.303", "Al -0.002 1.622 2.303", "Al -1.408 -0.813 2.300", "Al 1.406 -2.440 0.001", "Al -1.411 2.438 0.001", "Al 1.408 2.441 0.002", "Al 2.818 -0.001 0.002", "Al -1.409 -2.443 0.001", "Al -2.820 0.001 0.001", "Sc 2.904 1.677 2.351", "Sc -0.003 -3.358 2.351", "Sc 2.903 -1.678 -2.357", "Sc -2.910 1.676 2.351", "Sc -0.001 3.353 -2.357", "Sc -2.907 -1.679 -2.358", "Al -1.450 0.837 4.702", "Al 0.000 -1.674 4.702", "Al 4.323 0.826 -2.353", "Al 2.876 3.331 -2.353", "Al 1.444 -4.159 -2.353", "Al -2.879 3.330 -2.353", "Al -1.452 -0.838 -4.705", "Al 1.458 0.842 4.706", "Al 1.450 -0.837 -4.709", "Al 0.000 1.675 -4.709", "Al -1.454 4.160 2.361", "Al 2.875 -3.339 2.361"]}, "run_times": ["r²SCAN relaxation of the perfect crystal, in VASP (4 atoms): 449 s on 16 vCPUs (AMD EPYC).", "a search of a boundary's structures on the learned potential PET-MAD (40 atoms): 44 s on 16 vCPUs (AMD EPYC).", "r²SCAN relaxation of a fault, with single points of it and of the perfect crystal, in VASP (40 atoms): 6,712 s on 32 vCPUs (AMD EPYC).", "a search of a guest's sites and forms on the learned potential PET-MAD (120 atoms): 35 s on 16 vCPUs (AMD EPYC).", "r²SCAN runs of the wide cell without a guest, in VASP, 2 runs (120 atoms): 4,199 to 8,049 s each on 32 vCPUs (AMD EPYC, Intel Xeon).", "r²SCAN relaxation and single point of a guest at one site, in VASP, 5 runs (119 atoms): 5,035 to 7,276 s each on 32 vCPUs (AMD EPYC).", "PBEsol search for the perfect crystal's volume, in VASP (4 atoms): 79 s on 16 vCPUs (AMD EPYC).", "PBEsol single points on r²SCAN's structures, in VASP, 3 runs (119 atoms): 2,568 to 3,083 s each on 32 vCPUs (AMD EPYC, Intel Xeon).", "RPBE search for the perfect crystal's volume, in VASP (4 atoms): 104 s on 16 vCPUs (AMD EPYC).", "RPBE single points on r²SCAN's structures, in VASP, 3 runs (119 atoms): 2,733 to 3,397 s each on 32 vCPUs (AMD EPYC)."]}